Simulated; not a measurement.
{"material": "C2/m Al₂O₃(100) on P4₂/mnm MnO₂(100)", "family": "junctions of semiconductors and insulators", "design": {"substrate": "MnO2", "film": "Al2O3 C2/m", "fit": 1}, "method": "One abrupt interface between two stoichiometric slabs in vacuum, at 0 K, with the film strained to the substrate. Indices are on the axes of each space group's standard setting. Each crystal was relaxed beforehand in r²SCAN+rVV10 in VASP. The learned potential PET-MAD ranked its faces and endings, and with D3 chose the arrangement, and but for magnetic metals and some other magnets set the film's thinning and inner displacements and each slab's far face, which DFT holds as they are. r²SCAN+rVV10 in our DFT code (PAW, 480 eV, dipole correction) relaxed up to 6 Å on each side of the interface, and the same atoms of each slab alone, for up to three pairs of endings. The values are those of the pair with the highest work of separation less the cost of its two cuts, which is the potential's less what the bare slabs gain in DFT. Band edges are those of the unstrained bulk crystals in HSE06, plus any spin–orbit shift from r²SCAN in VASP, lined up by the atoms' potentials in each slab's middle, and followed to the interface along any field there.", "check_against_measurements": {"summary": "The valence offsets were compared with published measurements on 103 pairs, whatever face was measured, and the conduction offsets on 40, many of them derived from measured gaps. They were 0.91 and 0.93 eV off (root mean square). Half of the valence offsets were within 0.38 eV, but 19 missed by over 1 eV, and the worst by 3.9 eV. Sorted afterwards, those with a face that is said to be made neutral by a partly filled plane, or with a warning of a field, did no better than predicting no change, and those with a gap of over 6 eV were about 1.2 eV off. The work and the dipole are unchecked. About a fifth of the library was added after this comparison: most of its magnets, ordered alloys and semimetals, every crystal of over 24 atoms, and those with Pr, Nd or a noble gas.", "properties": {"valence offset": {"bar": "missed, with a mean error in a change of 0.92 eV, against a bar of 0.35 and 1.76 for predicting no change", "least_change_taken_as_resolved": "0.95 eV"}, "conduction offset": {"bar": "missed, with a mean error in a change of 0.70 eV, against a bar of 0.35 and 1.42 for predicting no change", "least_change_taken_as_resolved": "0.95 eV"}}}, "known_limit": "Our DFT code often warns that a k-mesh, which is shifted off Γ, lacks the crystal's symmetry. For 107 bulk crystals with that warning, the HSE06 gaps were within 0.1 eV of VASP's. Its effect on the slabs is untested.", "warnings": ["HSE06 can miss a magnet's gap by over 1 eV. It makes those of iron(III)'s and chromium(III)'s oxides too wide, and those of manganese(II)'s compounds too narrow.", "Nothing tests how far the two crystals would react in time, or whether this interface could be grown. Other faces, endings or oxygen contents can give very different values."], "substrate": {"formula": "MnO2", "space_group": "P4_2/mnm", "lattice_lengths_A": [4.381, 4.381, 2.862], "face": "(100)", "cells_in_the_ending": 1, "outer_planes_before_relaxing": "O, Mn at 0.9 Å, O at 1.7 Å, O at 2.2 Å", "on_the_relaxed_bare_face": "each element's outermost atom lies at a depth of 0.0 Å for O and 0.9 Å for Mn", "space_group_note": "The group is that without the spins. The cell was relaxed in a magnetic order of lower symmetry.", "hse06_gap_eV": 1.77, "r2scan_rvv10_gap_without_spin_orbit_coupling_eV": 0.38, "spin_orbit_coupling_included": false, "bare_ionisation_energy_eV": 8.59, "bare_electron_affinity_eV": 6.81}, "film": {"formula": "Al2O3", "space_group": "C2/m", "lattice_lengths_A": [11.754, 2.903, 5.61], "face": "(100)", "cells_in_the_ending": 1, "outer_planes_before_relaxing": "AlO₂, Al at 0.9 Å, O₂ at 2.0 Å", "on_the_relaxed_bare_face": "each element's outermost atom lies at a depth of 0.0 Å for O and 0.3 Å for Al", "note": "The lattice lengths are the unstrained crystal's, and the bare levels the strained film's.", "hse06_gap_eV": 6.64, "r2scan_rvv10_gap_without_spin_orbit_coupling_eV": 5.57, "spin_orbit_coupling_included": false, "bare_ionisation_energy_eV": 7.91, "bare_electron_affinity_eV": 1.27}, "fit": "3 cells of Al₂O₃(100) on 4 of MnO₂(100), with [001] along [001], in 50.2 Å² and 240 atoms; the film is strained by +2.1% and +0.6% in the plane and −1.3% along its normal", "values": {"valence_offset_eV": -0.36, "conduction_offset_eV": 4.51, "work_of_separation_J_per_m2": 1.1, "shortest_distance_across_A": 1.8, "interface_dipole_eV": -1.03, "alignment": "straddling (type I), with the lower conduction edge in MnO₂ and the higher valence edge in MnO₂"}, "standard_errors": {}, "definitions": {"valence_offset_eV": "The film's valence edge less the substrate's.", "conduction_offset_eV": "The film's conduction edge less the substrate's.", "work_of_separation_J_per_m2": "The energy to part the interface into two relaxed slabs, with the film still strained.", "shortest_distance_across_A": "The shortest distance between an atom of the substrate and one of the film.", "interface_dipole_eV": "How far joining raises the film's levels against the substrate's, from where a common vacuum level puts them."}, "search": ["the learned potential PET-MAD, with D3's dispersion, relaxed 32 placings, and has a work of separation of 0.73 J/m² for this one", "MnO₂ ends, before relaxing and in one cell of its face, in O, Mn at 0.9 Å, O at 1.7 Å, O at 2.2 Å", "Al₂O₃ ends, before relaxing and in one cell of its face, in AlO₂, Al at 0.9 Å, O₂ at 2.0 Å", "the potential has no spin, and was given Ge in place of Mn"], "other_endings": [], "bonding": "shortest distance across 1.80 Å (Al–O, the film's atom first); contacts within 1.17 times their covalent radii and 0.7 Å of both atoms' shortest: Al–O 4.0 per nm² at 1.80–1.87 Å, O–Mn 4.0 per nm² at 2.05–2.06 Å", "magnetism": ["bulk MnO₂ is antiferromagnetic, with 2.7 µB on Mn, which came lowest from 7 collinear starts in VASP's r²SCAN before it was relaxed, by 5 meV for each magnetic atom; longer and non-collinear orders weren't tried, and the real crystal's may differ", "in our DFT code's spheres, which differ from VASP's, its magnetic atoms nearest the interface have 2.4 µB on Mn, against 2.4 µB on Mn at the bare face; inside the slab they have 2.4 µB on Mn", "MnO₂'s cells are counted as magnetic ones, and its slab's moments needn't cancel", "with spins started as in the bulk, the joined cell has 0.0 µB, and its parts 0.0"], "moments_of_the_structures_atoms_bohr_magnetons": [-0.02, -2.41, -0.03, 0.04, 2.38, 0.05, -0.04, -2.4, -0.05, 0.05, 2.4, 0.05, -0.05, -2.4, -0.05, 0.05, 2.39, 0.05, -0.05, -2.39, -0.05, 0.05, 2.37, 0.05, -0.04, -2.35, -0.03, 0.05, 2.43, 0.01, -0.02, -2.41, -0.03, 0.04, 2.38, 0.05, -0.04, -2.4, -0.05, 0.05, 2.4, 0.05, -0.05, -2.4, -0.05, 0.05, 2.39, 0.05, -0.05, -2.4, -0.05, 0.06, 2.4, 0.05, -0.06, -2.42, -0.04, 0.06, 2.4, 0.04, -0.02, -2.41, -0.03, 0.04, 2.38, 0.05, -0.04, -2.4, -0.05, 0.05, 2.4, 0.05, -0.05, -2.4, -0.05, 0.05, 2.39, 0.05, -0.05, -2.39, -0.05, 0.05, 2.37, 0.05, -0.04, -2.34, -0.03, 0.06, 2.43, 0.06, -0.02, -2.41, -0.03, 0.04, 2.38, 0.05, -0.04, -2.4, -0.05, 0.05, 2.4, 0.05, -0.05, -2.39, -0.05, 0.05, 2.39, 0.05, -0.05, -2.4, -0.05, 0.06, 2.4, 0.05, -0.06, -2.41, -0.04, 0.08, 2.39, 0.07, -0.0, -0.0, 0.0, 0.0, 0.0, 0.0, -0.0, 0.0, -0.0, -0.0, -0.0, -0.0, 0.0, -0.0, 0.0, 0.0, -0.0, 0.0, 0.0, -0.0, -0.0, -0.0, 0.0, 0.0, 0.0, 0.0, -0.0, -0.0, 0.0, -0.0, -0.0, 0.0, 0.0, -0.0, -0.0, 0.0, 0.0, 0.0, -0.01, -0.01, -0.0, -0.0, 0.0, 0.0, 0.0, 0.0, -0.0, 0.0, -0.0, -0.0, -0.0, -0.0, 0.0, 0.0, 0.0, 0.0, -0.0, 0.0, 0.0, -0.0, -0.0, -0.0, -0.0, -0.0, -0.0, -0.0, -0.0, 0.0, 0.0, -0.0, 0.0, -0.0, 0.0, -0.0, -0.0, -0.0, 0.0, 0.0, -0.01, -0.02, -0.0, -0.0, 0.0, 0.0, 0.0, 0.0, 0.0, -0.0, -0.0, -0.0, -0.0, -0.0, 0.0, 0.0, 0.0, 0.0, -0.0, -0.0, 0.0, -0.0, -0.0, -0.0, 0.0, 0.0, 0.0, 0.0, 0.0, 0.0, 0.0, -0.0, -0.0, -0.0, 0.0, -0.0, -0.0, -0.0, 0.0, 0.0, -0.01, -0.01], "structure": {"cell_A": [[5.725, 0.0, 0.0], [0.0, 8.762, 0.0], [0.0, 0.0, 57.6]], "symbols": "O Mn O O Mn O O Mn O O Mn O O Mn O O Mn O O Mn O O Mn O O Mn O O Mn O O Mn O O Mn O O Mn O O Mn O O Mn O O Mn O O Mn O O Mn O O Mn O O Mn O O Mn O O Mn O O Mn O O Mn O O Mn O O Mn O O Mn O O Mn O O Mn O O Mn O O Mn O O Mn O O Mn O O Mn O O Mn O O Mn O O Mn O O Mn O O Mn O O Mn O O O Al Al O O Al Al O O O O Al Al O O Al Al O O O O Al Al O O Al Al O O O O Al Al O O Al Al O O O O Al Al O O Al Al O O O O Al Al O O Al Al O O O O Al Al O O Al Al O O O O Al Al O O Al Al O O O O Al Al O O Al Al O O O O Al Al O O Al Al O O O O Al Al O O Al Al O O O O Al Al O O Al Al O O", "substrate_atoms": 120, "positions_from_the_learned_potential_A": [[5.72, 2.79, 6.89], [1.43, 2.26, 7.87], [0.0, 1.19, 8.64], [1.43, 3.45, 9.26], [0.0, 8.76, 10.08], [1.43, 0.85, 10.92], [5.72, 3.04, 11.43], [1.43, 2.19, 12.29], [0.0, 1.33, 13.14], [1.43, 3.52, 13.62], [0.0, 0.0, 14.48], [1.43, 0.86, 15.34], [0.0, 3.05, 15.81], [1.43, 2.19, 16.67], [0.0, 1.33, 17.53], [1.43, 3.52, 18.0], [0.0, 0.0, 18.86], [1.43, 0.86, 19.72], [0.0, 3.05, 20.19], [1.43, 2.19, 21.05], [0.0, 1.33, 21.91], [1.43, 3.52, 22.38], [0.0, 0.0, 23.24], [1.43, 0.83, 24.06], [5.72, 3.01, 24.55], [1.43, 2.12, 25.39], [5.72, 1.23, 26.2], [1.43, 3.41, 26.71], [5.71, 0.21, 27.81], [1.43, 1.26, 28.33], [5.72, 7.17, 6.89], [1.43, 6.65, 7.87], [0.0, 5.57, 8.64], [1.43, 7.84, 9.26], [0.0, 4.38, 10.08], [1.43, 5.23, 10.92], [5.72, 7.42, 11.43], [1.43, 6.57, 12.29], [0.0, 5.71, 13.14], [1.43, 7.9, 13.62], [0.0, 4.38, 14.48], [1.43, 5.24, 15.34], [0.0, 7.43, 15.81], [1.43, 6.57, 16.67], [0.0, 5.71, 17.53], [1.43, 7.9, 18.0], [0.0, 4.38, 18.86], [1.43, 5.24, 19.72], [0.0, 7.43, 20.19], [1.43, 6.57, 21.05], [0.0, 5.71, 21.91], [1.43, 7.9, 22.38], [0.0, 4.38, 23.24], [1.43, 5.26, 24.13], [0.0, 7.49, 24.71], [1.43, 6.61, 25.53], [5.72, 5.72, 26.35], [1.43, 7.84, 27.16], [5.7, 4.33, 27.54], [1.43, 4.84, 28.48], [2.86, 2.79, 6.89], [4.29, 2.26, 7.87], [2.86, 1.19, 8.64], [4.29, 3.45, 9.26], [2.86, 8.76, 10.08], [4.29, 0.85, 10.92], [2.86, 3.04, 11.43], [4.29, 2.19, 12.29], [2.86, 1.33, 13.14], [4.29, 3.52, 13.62], [2.86, 0.0, 14.48], [4.29, 0.86, 15.34], [2.86, 3.05, 15.81], [4.29, 2.19, 16.67], [2.86, 1.33, 17.53], [4.29, 3.52, 18.0], [2.86, 0.0, 18.86], [4.29, 0.86, 19.72], [2.86, 3.05, 20.19], [4.29, 2.19, 21.05], [2.86, 1.33, 21.91], [4.29, 3.52, 22.38], [2.86, 0.0, 23.24], [4.29, 0.83, 24.06], [2.86, 3.01, 24.55], [4.29, 2.12, 25.38], [2.87, 1.23, 26.2], [4.3, 3.39, 26.73], [2.87, 0.21, 27.81], [4.29, 1.13, 28.49], [2.86, 7.17, 6.89], [4.29, 6.65, 7.87], [2.86, 5.57, 8.64], [4.29, 7.84, 9.26], [2.86, 4.38, 10.08], [4.29, 5.23, 10.92], [2.86, 7.42, 11.43], [4.29, 6.57, 12.29], [2.86, 5.71, 13.14], [4.29, 7.9, 13.62], [2.86, 4.38, 14.48], [4.29, 5.24, 15.34], [2.86, 7.43, 15.81], [4.29, 6.57, 16.67], [2.86, 5.71, 17.53], [4.29, 7.9, 18.0], [2.86, 4.38, 18.86], [4.29, 5.24, 19.72], [2.86, 7.43, 20.19], [4.29, 6.57, 21.05], [2.86, 5.71, 21.91], [4.29, 7.9, 22.38], [2.86, 4.38, 23.24], [4.29, 5.26, 24.14], [2.86, 7.49, 24.71], [4.29, 6.63, 25.54], [2.86, 5.72, 26.35], [4.29, 7.83, 27.1], [2.88, 4.32, 27.53], [4.29, 4.81, 28.57], [1.11, 1.41, 50.71], [4.37, 1.41, 50.68], [5.61, 8.72, 50.45], [2.74, 1.41, 49.91], [2.72, 8.72, 48.91], [5.63, 8.72, 48.64], [5.59, 1.42, 47.68], [2.82, 8.72, 47.03], [4.0, 1.41, 46.94], [1.46, 1.42, 46.84], [2.66, 8.72, 45.1], [0.09, 2.88, 44.98], [1.28, 1.42, 44.93], [4.22, 8.72, 44.21], [4.17, 1.42, 43.23], [1.41, 1.41, 43.08], [1.35, 8.71, 42.11], [4.29, 1.41, 41.38], [5.49, 8.72, 41.34], [2.92, 2.88, 41.22], [4.11, 1.41, 39.47], [1.55, 1.42, 39.35], [2.74, 8.72, 39.31], [5.68, 1.42, 38.58], [5.62, 8.72, 37.61], [2.86, 8.71, 37.46], [2.8, 1.41, 36.48], [0.02, 8.72, 35.76], [1.21, 1.41, 35.71], [4.37, 1.42, 35.59], [5.58, 8.76, 33.86], [3.02, 2.84, 33.74], [4.23, 1.41, 33.64], [1.44, 0.01, 33.02], [1.4, 1.4, 31.93], [4.31, 1.36, 31.69], [4.29, 2.89, 30.77], [1.42, 1.65, 30.1], [2.67, 2.97, 30.04], [0.17, 2.97, 30.0], [1.11, 4.34, 50.71], [4.37, 4.33, 50.68], [5.61, 2.88, 50.45], [2.74, 4.33, 49.91], [2.72, 2.87, 48.91], [5.63, 2.88, 48.64], [5.59, 4.34, 47.68], [2.82, 2.87, 47.03], [4.0, 4.33, 46.94], [1.46, 4.34, 46.84], [2.66, 2.87, 45.1], [0.09, 5.8, 44.98], [1.28, 4.34, 44.93], [4.22, 2.88, 44.21], [4.17, 4.34, 43.23], [1.41, 4.33, 43.08], [1.35, 2.87, 42.11], [4.29, 4.34, 41.38], [5.49, 2.87, 41.34], [2.92, 5.8, 41.22], [4.11, 4.33, 39.47], [1.55, 4.34, 39.35], [2.74, 2.88, 39.31], [5.68, 4.34, 38.58], [5.62, 2.88, 37.61], [2.86, 2.87, 37.46], [2.8, 4.33, 36.48], [0.02, 2.88, 35.76], [1.21, 4.33, 35.71], [4.37, 4.34, 35.59], [5.58, 2.83, 33.85], [3.02, 5.81, 33.76], [4.19, 4.33, 33.67], [1.43, 2.84, 32.99], [1.39, 4.32, 32.12], [4.32, 4.29, 31.85], [4.29, 5.79, 30.91], [1.42, 4.43, 30.31], [2.65, 5.83, 30.32], [0.19, 5.83, 30.29], [1.11, 7.26, 50.71], [4.37, 7.26, 50.68], [5.61, 5.8, 50.45], [2.74, 7.26, 49.91], [2.72, 5.79, 48.91], [5.63, 5.8, 48.64], [5.59, 7.26, 47.68], [2.82, 5.8, 47.03], [4.0, 7.26, 46.94], [1.46, 7.26, 46.84], [2.66, 5.8, 45.1], [0.09, 8.72, 44.98], [1.28, 7.26, 44.93], [4.22, 5.8, 44.21], [4.17, 7.26, 43.23], [1.41, 7.25, 43.08], [1.35, 5.79, 42.11], [4.29, 7.26, 41.38], [5.49, 5.8, 41.34], [2.92, 8.72, 41.22], [4.11, 7.26, 39.47], [1.55, 7.26, 39.35], [2.74, 5.8, 39.31], [5.68, 7.26, 38.58], [5.62, 5.8, 37.61], [2.86, 5.79, 37.46], [2.8, 7.25, 36.48], [0.02, 5.8, 35.76], [1.21, 7.26, 35.71], [4.37, 7.26, 35.59], [5.57, 5.81, 33.86], [3.02, 8.76, 33.78], [4.2, 7.28, 33.66], [1.43, 5.82, 33.01], [1.4, 7.33, 32.1], [4.31, 7.33, 31.83], [4.3, 8.67, 30.67], [1.43, 7.16, 30.32], [2.72, 8.43, 29.77], [0.14, 8.44, 29.77]], "relaxed_positions_A": [[5.72, 2.79, 6.89], [1.43, 2.26, 7.87], [0.0, 1.19, 8.64], [1.43, 3.45, 9.26], [0.0, 8.76, 10.08], [1.43, 0.85, 10.92], [5.72, 3.04, 11.43], [1.43, 2.19, 12.29], [0.0, 1.33, 13.14], [1.43, 3.52, 13.62], [0.0, 0.0, 14.48], [1.43, 0.86, 15.34], [0.0, 3.05, 15.81], [1.43, 2.19, 16.67], [0.0, 1.33, 17.53], [1.43, 3.52, 18.0], [0.0, 0.0, 18.86], [1.43, 0.86, 19.72], [0.0, 3.05, 20.19], [1.43, 2.19, 21.05], [0.0, 1.33, 21.91], [1.43, 3.52, 22.38], [0.0, 0.0, 23.24], [1.43, 0.85, 24.04], [5.73, 3.02, 24.55], [1.43, 2.14, 25.39], [5.71, 1.2, 26.17], [1.43, 3.38, 26.72], [5.71, 0.19, 27.73], [1.43, 1.25, 28.24], [5.72, 7.17, 6.89], [1.43, 6.65, 7.87], [0.0, 5.57, 8.64], [1.43, 7.84, 9.26], [0.0, 4.38, 10.08], [1.43, 5.23, 10.92], [5.72, 7.42, 11.43], [1.43, 6.57, 12.29], [0.0, 5.71, 13.14], [1.43, 7.9, 13.62], [0.0, 4.38, 14.48], [1.43, 5.24, 15.34], [0.0, 7.43, 15.81], [1.43, 6.57, 16.67], [0.0, 5.71, 17.53], [1.43, 7.9, 18.0], [0.0, 4.38, 18.86], [1.43, 5.24, 19.72], [0.0, 7.43, 20.19], [1.43, 6.57, 21.05], [0.0, 5.71, 21.91], [1.43, 7.9, 22.38], [0.0, 4.38, 23.24], [1.43, 5.26, 24.12], [0.0, 7.48, 24.71], [1.43, 6.61, 25.55], [5.71, 5.67, 26.34], [1.43, 7.82, 27.08], [5.7, 4.29, 27.53], [1.43, 4.96, 28.39], [2.86, 2.79, 6.89], [4.29, 2.26, 7.87], [2.86, 1.19, 8.64], [4.29, 3.45, 9.26], [2.86, 8.76, 10.08], [4.29, 0.85, 10.92], [2.86, 3.04, 11.43], [4.29, 2.19, 12.29], [2.86, 1.33, 13.14], [4.29, 3.52, 13.62], [2.86, 0.0, 14.48], [4.29, 0.86, 15.34], [2.86, 3.05, 15.81], [4.29, 2.19, 16.67], [2.86, 1.33, 17.53], [4.29, 3.52, 18.0], [2.86, 0.0, 18.86], [4.29, 0.86, 19.72], [2.86, 3.05, 20.19], [4.29, 2.19, 21.05], [2.86, 1.33, 21.91], [4.29, 3.52, 22.38], [2.86, 0.0, 23.24], [4.29, 0.85, 24.03], [2.86, 3.02, 24.55], [4.29, 2.13, 25.38], [2.88, 1.2, 26.17], [4.29, 3.36, 26.74], [2.88, 0.19, 27.74], [4.29, 1.13, 28.42], [2.86, 7.17, 6.89], [4.29, 6.65, 7.87], [2.86, 5.57, 8.64], [4.29, 7.84, 9.26], [2.86, 4.38, 10.08], [4.29, 5.23, 10.92], [2.86, 7.42, 11.43], [4.29, 6.57, 12.29], [2.86, 5.71, 13.14], [4.29, 7.9, 13.62], [2.86, 4.38, 14.48], [4.29, 5.24, 15.34], [2.86, 7.43, 15.81], [4.29, 6.57, 16.67], [2.86, 5.71, 17.53], [4.29, 7.9, 18.0], [2.86, 4.38, 18.86], [4.29, 5.24, 19.72], [2.86, 7.43, 20.19], [4.29, 6.57, 21.05], [2.86, 5.71, 21.91], [4.29, 7.9, 22.38], [2.86, 4.38, 23.24], [4.29, 5.27, 24.12], [2.86, 7.48, 24.71], [4.29, 6.61, 25.54], [2.87, 5.67, 26.33], [4.29, 7.82, 27.08], [2.88, 4.3, 27.52], [4.29, 4.93, 28.48], [1.12, 1.44, 50.64], [4.38, 1.43, 50.62], [5.61, 8.74, 50.38], [2.74, 1.43, 49.84], [2.72, 8.74, 48.84], [5.64, 8.74, 48.57], [5.6, 1.44, 47.61], [2.82, 8.74, 46.97], [4.01, 1.43, 46.87], [1.46, 1.44, 46.77], [2.66, 8.74, 45.03], [0.1, 2.9, 44.91], [1.29, 1.44, 44.86], [4.23, 8.75, 44.14], [4.17, 1.44, 43.17], [1.41, 1.43, 43.02], [1.35, 8.73, 42.04], [4.3, 1.44, 41.32], [5.49, 8.74, 41.27], [2.92, 2.9, 41.15], [4.12, 1.43, 39.41], [1.55, 1.44, 39.28], [2.74, 8.74, 39.24], [5.68, 1.44, 38.51], [5.63, 8.74, 37.54], [2.87, 8.73, 37.39], [2.81, 1.43, 36.42], [0.02, 8.74, 35.69], [1.22, 1.43, 35.64], [4.38, 1.44, 35.52], [5.58, 8.78, 33.78], [3.02, 2.86, 33.67], [4.23, 1.44, 33.58], [1.44, 0.03, 32.95], [1.4, 1.43, 31.84], [4.31, 1.41, 31.61], [4.29, 2.92, 30.67], [1.41, 1.63, 30.01], [2.68, 3.0, 29.89], [0.16, 3.01, 29.86], [1.12, 4.36, 50.64], [4.38, 4.36, 50.62], [5.61, 2.9, 50.38], [2.74, 4.36, 49.84], [2.72, 2.89, 48.84], [5.64, 2.9, 48.57], [5.6, 4.36, 47.61], [2.82, 2.9, 46.97], [4.01, 4.36, 46.87], [1.46, 4.36, 46.77], [2.66, 2.9, 45.03], [0.1, 5.82, 44.91], [1.29, 4.36, 44.86], [4.23, 2.9, 44.14], [4.17, 4.36, 43.17], [1.41, 4.35, 43.02], [1.35, 2.89, 42.04], [4.3, 4.36, 41.32], [5.49, 2.9, 41.27], [2.92, 5.82, 41.15], [4.12, 4.36, 39.41], [1.55, 4.36, 39.28], [2.74, 2.9, 39.24], [5.68, 4.36, 38.51], [5.63, 2.9, 37.54], [2.87, 2.89, 37.39], [2.81, 4.35, 36.42], [0.02, 2.9, 35.69], [1.22, 4.36, 35.64], [4.38, 4.36, 35.52], [5.58, 2.86, 33.77], [3.03, 5.83, 33.67], [4.2, 4.35, 33.6], [1.44, 2.87, 32.92], [1.39, 4.33, 32.02], [4.31, 4.31, 31.77], [4.29, 5.82, 30.85], [1.42, 4.47, 30.2], [2.66, 5.86, 30.26], [0.19, 5.87, 30.23], [1.12, 7.28, 50.64], [4.38, 7.28, 50.62], [5.61, 5.82, 50.38], [2.74, 7.28, 49.84], [2.72, 5.82, 48.84], [5.64, 5.82, 48.57], [5.6, 7.28, 47.61], [2.82, 5.82, 46.97], [4.01, 7.28, 46.87], [1.46, 7.28, 46.77], [2.66, 5.82, 45.03], [0.1, 8.74, 44.91], [1.29, 7.28, 44.86], [4.23, 5.82, 44.14], [4.17, 7.28, 43.17], [1.41, 7.27, 43.02], [1.35, 5.81, 42.04], [4.3, 7.28, 41.32], [5.49, 5.82, 41.27], [2.92, 8.75, 41.15], [4.12, 7.28, 39.41], [1.55, 7.28, 39.28], [2.74, 5.82, 39.24], [5.68, 7.28, 38.51], [5.63, 5.82, 37.54], [2.87, 5.81, 37.39], [2.81, 7.27, 36.42], [0.02, 5.82, 35.69], [1.22, 7.28, 35.64], [4.38, 7.29, 35.52], [5.57, 5.83, 33.78], [3.02, 8.78, 33.69], [4.2, 7.3, 33.6], [1.43, 5.83, 32.92], [1.4, 7.35, 32.03], [4.31, 7.36, 31.76], [4.3, 8.71, 30.61], [1.43, 7.2, 30.24], [2.72, 8.48, 29.73], [0.15, 8.51, 29.73]], "largest_force_eV_per_A": 0.046}, "run_times": ["structure search with the learned potential PET-MAD and D3 (240 atoms): 562 s on 16 vCPUs (AMD EPYC).", "r²SCAN+rVV10 potentials and edges of a bulk crystal in our DFT code, 2 runs (6 to 10 atoms): 5 to 7 s each on 16 vCPUs (AMD EPYC, Intel Xeon).", "HSE06 band edges of a bulk crystal in our DFT code, 2 runs (6 to 10 atoms): 12 to 27 s each on 16 vCPUs (AMD EPYC, Intel Xeon).", "r²SCAN+rVV10 relaxation of a slab in our DFT code, 3 runs (120 to 240 atoms): 55 to 1,596 s each on 16 vCPUs (AMD EPYC, Intel Xeon).", "r²SCAN+rVV10 single point of a slab in our DFT code (240 atoms): 574 s on 60 vCPUs (Intel Xeon).", "r²SCAN+rVV10 single point of a slab in our DFT code, 2 runs (120 atoms): 74 to 192 s each on 16 vCPUs (AMD EPYC, Intel Xeon)."]}